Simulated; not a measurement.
{"title": "Ordered monolayers of R–NH₂ (R = octadecyl) on bare hexagonal La₂O₃(0001)", "method": "Plane-wave PAW DFT in VASP 6.6.1, at 0 K with no vibrations. rev-vdW-DF2 relaxed the structures, and r²SCAN+rVV10, optB88-vdW and BEEF-vdW are single points on those. The three vdW-DFs use VASP's recommended PAW datasets at 500 eV, and r²SCAN+rVV10 harder ones at 600 eV. The single points have real-space projectors, a dipole correction and on a metal a finer mesh of k-points than the relaxations. Smearing is Gaussian, of 0.15 eV on a metal and otherwise 0.03, and energies are extrapolated to none. At each density, rigid molecules with extended chains were packed from random starts, the learned potential PET-MAD-S with D3 relaxed and varied the best of those, and DFT relaxed the lowest few. The free molecule is the lowest of up to four conformers, with its chain extended. A second search on the potential began from the lowest arrangements of the heads and their protons that it had found with ethyl tails. Where a layer seemed to lie too high it had a further start, which was built from a like layer with another tail or on a like face, or came from a longer search on the potential.", "known_errors": "This kind of calculation missed our marks against measured monolayers, each of which was compared at its measured density, or else at the one with the lowest energy per molecule. For 33 layers the change of work function was off by 0.5 to 0.6 eV (69 to 87%, by the functional), mostly too negative, which is about as poor as guessing one value. Only 8 of those were measured from a clean face, and there rev-vdW-DF2 was off by 0.4 eV (56%). The tilts of 22 were off by 23° (109%), mostly too large. The thicknesses of 13 were off by 18%, and the densities of 18 by 19%, both mostly too small. The energies are unchecked. A second, harder search of 55 random layers found a packing over 0.1 eV lower for 3 of them, by up to 0.3 eV (16%). It moved their changes of work function, which depend strongly on the packing, by about 0.14 eV (12%) on average, and by up to 1.6 eV. Finer k-points moved 16 layers' energies by at most 0.02 eV (0.3% on average). The layer is a perfect crystal with at most three molecules in its cell, on a flat face. So small a cell can space the heads unevenly, which overstates a layer's crowding. A real layer has disordered chains, domains and pinholes, and may rebuild the face, as thiolates do on Cu, Ag and Au by binding adatoms. The search started from the stated form of the head, with acidic protons free to move, so another form may be lower. No barrier to forming the layer, or to its falling apart, was calculated. The energies leave out the entropy that a gas loses on binding, and any solvent, so they don't by themselves say which density forms. ", "face": {"name": "bare hexagonal La₂O₃(0001)", "made": "The slab was cut from the bulk crystal, with 2 layers of five planes, of which the lowest is held. Its back is bare and relaxed. It keeps the lattice constants of r²SCAN+rVV10, and was relaxed again in each layer's own cell."}, "molecule": {"formula": "C₁₈H₃₉N", "smiles": "NCCCCCCCCCCCCCCCCCC", "R": "octadecyl"}, "equation": "R–NH₂ → RNH₂*", "notation": "* marks what is on the face, and a negative energy is downhill from the clean face and the gas. A tilt is from the face's normal, and the thickness runs from the clean face's highest atom to each molecule's highest, both other than H, and is averaged over the cell's molecules. The change of work function is that of the vacuum level over the face, against that under the slab. It leaves out band bending.", "layers": [{"molecules_per_nm²": 4.99, "area_per_molecule_Å²": 20.0, "molecules_in_the_cell": 2, "k_points": "3×3", "energy_per_area_in_rev-vdW-DF2_eV_per_nm²": -8.1, "thickness_Å": 19.6, "gauche_bonds_within_the_cell's_tails": 0, "each_molecule's_bonds_to_the_face_Å": ["N–La 2.96", "N–La 2.79"], "packings_relaxed_with_the_potential": 240, "DFT's_other_packings_above_it_eV_per_molecule": [0.0, 0.05, 0.06]}, {"molecules_per_nm²": 3.74, "area_per_molecule_Å²": 26.7, "molecules_in_the_cell": 2, "k_points": "3×3", "energy_per_area_in_rev-vdW-DF2_eV_per_nm²": -8.1, "thickness_Å": 16.4, "gauche_bonds_within_the_cell's_tails": 0, "each_molecule's_bonds_to_the_face_Å": ["N–La 2.75", "N–La 2.75"], "packings_relaxed_with_the_potential": 239, "DFT's_other_packings_above_it_eV_per_molecule": [0.0, 0.18]}, {"molecules_per_nm²": 2.99, "area_per_molecule_Å²": 33.4, "molecules_in_the_cell": 2, "k_points": "2×3", "energy_per_area_in_rev-vdW-DF2_eV_per_nm²": -6.4, "thickness_Å": 13.9, "gauche_bonds_within_the_cell's_tails": 0, "each_molecule's_bonds_to_the_face_Å": ["N–La 2.73", "N–La 2.75"], "packings_relaxed_with_the_potential": 240, "DFT's_other_packings_above_it_eV_per_molecule": [0.06, 0.22]}], "between_the_densities": {"molecules_per_nm²_with_the_lowest_energy_per_molecule": {"rev-vdW-DF2": 3.74, "r²SCAN+rVV10": 3.74, "optB88-vdW": 3.74, "BEEF-vdW": 2.99}, "one_density_is_within_0.05_eV_of_the_lowest_in_every_method": false, "energy_of_each_added_molecule_eV": {"from 2.99 to 3.74 per nm²": {"rev-vdW-DF2": -2.3, "r²SCAN+rVV10": -2.5, "optB88-vdW": -3.1, "BEEF-vdW": -1.1}}, "note": "An added molecule's energy is a small difference between two layers, which magnifies their errors several times."}, "structure_of_one_layer": {"molecules_per_nm²": 3.74, "cell_Å": [[3.929, 6.805, 0.0], [-3.929, 6.805, 0.0], [0.0, 0.0, 54.0]], "atoms_Å": ["O -1.97 7.94 1.00 held", "La -0.00 2.27 1.60 held", "O -0.00 6.80 3.11 held", "La -1.97 7.94 4.59 held", "O -0.00 2.27 5.24 held", "O -1.97 7.93 7.04", "La -0.01 2.26 7.70", "O 1.99 3.43 9.20", "La -1.95 7.92 10.73", "O -0.02 2.25 11.29", "O -0.00 4.54 1.00 held", "La -1.97 5.67 1.60 held", "O 1.96 3.40 3.11 held", "La -0.00 4.53 4.59 held", "O -1.97 5.67 5.24 held", "O -0.01 4.53 7.04", "La -1.97 5.67 7.70", "O 0.02 6.83 9.20", "La 0.01 4.51 10.73", "O -1.99 5.66 11.29", "O -0.00 11.34 1.00 held", "La 1.96 5.67 1.60 held", "O 1.96 10.21 3.11 held", "La -0.00 11.34 4.59 held", "O 1.96 5.67 5.24 held", "O -0.00 11.34 7.02", "La 1.96 5.67 7.69", "O 3.90 6.78 9.16", "La -0.01 11.34 10.66", "O 2.00 5.70 11.38", "O 1.96 7.94 1.00 held", "La -0.00 9.07 1.60 held", "O 3.93 6.80 3.11 held", "La 1.96 7.94 4.59 held", "O -0.00 9.07 5.24 held", "O 1.96 7.94 7.02", "La -0.00 9.07 7.69", "O 1.94 10.19 9.16", "La 1.95 7.94 10.66", "O 0.03 9.10 11.38", "N -0.02 5.02 13.43", "C -0.12 4.34 14.73", "C -1.32 3.40 14.79", "C -1.45 2.76 16.18", "C -2.65 1.84 16.35", "C -2.73 1.26 17.77", "C -3.93 0.34 18.00", "C -3.99 -0.24 19.41", "C -5.17 -1.19 19.62", "C -5.25 -1.77 21.03", "C -6.42 -2.73 21.23", "C -6.51 -3.30 22.64", "C -7.67 -4.27 22.84", "C -7.76 -4.82 24.26", "C -8.91 -5.81 24.47", "C -9.00 -6.35 25.90", "C -10.12 -7.36 26.10", "C -10.22 -7.88 27.54", "C -11.31 -8.94 27.72", "H -0.83 5.62 13.25", "H 0.84 5.57 13.34", "H -0.20 5.06 15.57", "H 0.81 3.78 14.90", "H -2.24 3.96 14.55", "H -1.22 2.63 14.01", "H -1.50 3.57 16.94", "H -0.52 2.20 16.41", "H -2.60 1.02 15.61", "H -3.58 2.40 16.13", "H -2.77 2.09 18.50", "H -1.80 0.71 17.99", "H -3.90 -0.49 17.26", "H -4.87 0.89 17.78", "H -4.05 0.59 20.14", "H -3.05 -0.77 19.63", "H -6.12 -0.66 19.39", "H -5.11 -2.02 18.89", "H -4.30 -2.29 21.27", "H -5.33 -0.94 21.76", "H -7.37 -2.21 20.98", "H -6.34 -3.56 20.50", "H -5.56 -3.81 22.89", "H -6.60 -2.47 23.37", "H -7.57 -5.11 22.13", "H -8.62 -3.77 22.58", "H -7.88 -3.98 24.97", "H -6.80 -5.31 24.53", "H -8.78 -6.66 23.77", "H -9.86 -5.34 24.19", "H -8.03 -6.81 26.18", "H -9.14 -5.50 26.59", "H -9.96 -8.22 25.42", "H -11.09 -6.92 25.80", "H -9.24 -8.30 27.84", "H -10.40 -7.03 28.22", "H -11.13 -9.80 27.06", "H -12.30 -8.53 27.48", "H -11.34 -9.32 28.76", "N -1.99 8.42 13.43", "C -2.09 7.75 14.73", "C -3.29 6.80 14.79", "C -3.41 6.16 16.18", "C -4.62 5.24 16.35", "C -4.70 4.66 17.76", "C -5.90 3.74 17.99", "C -5.96 3.16 19.41", "C -7.14 2.21 19.62", "C -7.21 1.63 21.03", "C -8.39 0.67 21.23", "C -8.47 0.10 22.64", "C -9.64 -0.87 22.84", "C -9.73 -1.42 24.26", "C -10.87 -2.41 24.47", "C -10.96 -2.94 25.90", "C -12.08 -3.96 26.10", "C -12.18 -4.48 27.54", "C -13.27 -5.54 27.72", "H -2.80 9.02 13.25", "H -1.13 8.97 13.34", "H -2.16 8.47 15.57", "H -1.16 7.18 14.89", "H -4.21 7.36 14.55", "H -3.19 6.03 14.00", "H -3.47 6.97 16.94", "H -2.49 5.60 16.41", "H -4.57 4.42 15.61", "H -5.55 5.80 16.12", "H -4.73 5.49 18.49", "H -3.76 4.11 17.99", "H -5.87 2.91 17.26", "H -6.83 4.29 17.78", "H -6.02 3.99 20.14", "H -5.01 2.63 19.63", "H -8.08 2.74 19.39", "H -7.07 1.38 18.89", "H -6.27 1.11 21.27", "H -7.29 2.46 21.76", "H -9.33 1.19 20.98", "H -8.30 -0.16 20.50", "H -7.52 -0.40 22.89", "H -8.57 0.94 23.37", "H -9.53 -1.71 22.13", "H -10.59 -0.36 22.58", "H -9.84 -0.58 24.97", "H -8.77 -1.90 24.53", "H -10.74 -3.26 23.77", "H -11.83 -1.93 24.19", "H -10.00 -3.40 26.18", "H -11.11 -2.09 26.60", "H -11.93 -4.82 25.42", "H -13.05 -3.51 25.81", "H -11.20 -4.90 27.84", "H -12.37 -3.63 28.22", "H -13.10 -6.40 27.06", "H -14.26 -5.13 27.48", "H -13.30 -5.92 28.76"]}, "run_times": ["rev-vdW-DF2 relaxation of a molecule in VASP, with the learned potential PET-MAD-S choosing the steps, 2 runs (58 atoms): 467 to 495 s each on 32 vCPUs (AMD EPYC).", "single points of a molecule in VASP, in rev-vdW-DF2, optB88-vdW, BEEF-vdW (58 atoms): 461 s on 32 vCPUs (AMD EPYC).", "single points of a molecule in VASP, in r²SCAN+rVV10 (58 atoms): 605 s on 32 vCPUs (AMD EPYC).", "search over packings with the learned potential PET-MAD-S and D3, 18 runs (50 to 166 atoms): 179 to 1,701 s each on 32 vCPUs (AMD EPYC, Intel Xeon).", "rev-vdW-DF2 relaxation in VASP, with the learned potential PET-MAD-S choosing the steps, 10 runs (146 to 166 atoms): 1,052 to 8,056 s each on 32 vCPUs (AMD EPYC, Intel Xeon).", "rev-vdW-DF2 relaxation in VASP, with the learned potential PET-MAD-S choosing the steps, 7 runs (30 to 50 atoms): 1,129 to 2,004 s each on 16 vCPUs (AMD EPYC, Intel Xeon).", "single points in VASP, in rev-vdW-DF2, optB88-vdW, BEEF-vdW, 3 runs (146 to 166 atoms): 1,453 to 2,391 s each on 32 vCPUs (AMD EPYC).", "single points in VASP, with no result as it stopped with an error: 23,412 s on 32 vCPUs (AMD EPYC).", "single points in VASP, in r²SCAN+rVV10, 6 runs (30 to 166 atoms): 1,044 to 5,070 s each on 32 vCPUs (AMD EPYC, Intel Xeon).", "single points in VASP, in rev-vdW-DF2, with spin, 3 runs (146 to 166 atoms): 1,489 to 2,323 s each on 32 vCPUs (AMD EPYC).", "single points in VASP, in rev-vdW-DF2, optB88-vdW, BEEF-vdW, 3 runs (30 to 50 atoms): 1,658 to 3,303 s each on 16 vCPUs (AMD EPYC, Intel Xeon)."]}